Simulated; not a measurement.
{"series": "Adsorption of ZrCl4 on GaN(0001)", "what_changes": "how the surface is ended", "about": "These values are gathered from the members' own records, and the series may have further members that aren't given here. A pair of members is compared in the methods that have both. The methods disagree on it if two put it in opposite orders, each by more than any stated margin, and it's otherwise too close to tell if one is within that margin. Signs are counted likewise. A percentage is null where the mean size is within the margin. Agreement between methods doesn't show that they're right.", "quantities": [{"quantity": "adsorption energy, in eV", "methods_and_checks": ["Plane-wave PAW DFT, with one adsorbate in a periodic slab's cell. A learned potential proposed the poses, r²SCAN+rVV10 relaxed the best, and the other functionals took its lowest structure, which they relaxed again on metals and left as it was elsewhere, so another form may be lower in them. Each value is for the lowest structure found in which the adsorbate stays whole, counted from the clean slab and the free adsorbate, and is negative for binding. A member that reacted in every start, or in effect in its lowest structure, is missing. Reactions weren't searched for and no barrier was calculated, so a member with no remark on a lower product may be only metastable too. Members can also differ in their cell, as each one's coverage shows, and unlike surfaces in their slab's thickness and in how fully they're ended."], "members": [{"member": "GaN(0001), with three Cl for every four top Ga atoms", "note": "1.0 per nm²; Zr bonded to the surface's Cl at 2.67 Å, with 2 Ga–Cl bonds of the slab opened; its class is unchecked against measurements", "r²SCAN+rVV10": -0.51, "rev-vdW-DF2": -0.22, "RPBE-D3": -0.12, "HSE06-D3": -0.78, "ωB97M-V": -0.66}, {"member": "GaN(0001), with three F for every four top Ga atoms", "note": "1.0 per nm²; Zr bonded to the surface's F at 2.09 Å, with 5 Ga–F bonds of the slab opened; its class is unchecked against measurements", "r²SCAN+rVV10": -3.09, "rev-vdW-DF2": -2.51, "RPBE-D3": -2.37, "HSE06-D3": -3.26, "ωB97M-V": -3.16}, {"member": "GaN(0001), with H on three in four of the top Ga atoms", "note": "1.0 per nm²; Zr bonded to the surface's H at 2.06 Å; its class is unchecked against measurements", "r²SCAN+rVV10": -2.18, "rev-vdW-DF2": -1.81, "RPBE-D3": -1.84, "HSE06-D3": -2.47, "ωB97M-V": -2.25}, {"member": "GaN(0001), with NH₂ on three in four of the top Ga atoms and NH₃ on the rest", "note": "1.0 per nm²; Zr bonded to the surface's N at 2.32 Å, hydrogen-bonded; its class is unchecked against measurements", "r²SCAN+rVV10": -1.69, "rev-vdW-DF2": -1.33, "RPBE-D3": -1.39, "HSE06-D3": -1.97, "ωB97M-V": -1.83}, {"member": "GaN(0001), with OH on three in four of the top Ga atoms and H₂O on the rest", "note": "1.0 per nm²; Zr bonded to the surface's O at 2.22 Å, hydrogen-bonded, with 1 O–H bond of the slab opened; counted from a metastable form of the clean slab; the search also met a lower product of a reaction, at -2.79 eV in r²SCAN+rVV10; its class is unchecked against measurements", "r²SCAN+rVV10": -2.26, "rev-vdW-DF2": -1.83, "RPBE-D3": -1.52, "HSE06-D3": -2.42, "ωB97M-V": -2.4}], "agreement": {"margin": 0.05, "all methods": {"on_each_member's_sign": {"agree": 5, "disagree": 0}, "on_each_pair's_order": {"agree": 9, "disagree": 1}}, "rev-vdW-DF2 against r²SCAN+rVV10": {"on_each_member's_sign": {"agree": 5, "disagree": 0}, "on_each_pair's_order": {"agree": 9, "disagree": 0, "too_close_to_tell": 1}, "mean_difference": 0.406, "mean_absolute_difference_as_percent_of_the_mean_size": 20.9, "mean_absolute_difference_in_changes_between_members_as_percent_of_their_mean_size": 11.3}, "RPBE-D3 against r²SCAN+rVV10": {"on_each_member's_sign": {"agree": 5, "disagree": 0}, "on_each_pair's_order": {"agree": 9, "disagree": 1}, "mean_difference": 0.498, "mean_absolute_difference_as_percent_of_the_mean_size": 25.6, "mean_absolute_difference_in_changes_between_members_as_percent_of_their_mean_size": 22.0}, "HSE06-D3 against r²SCAN+rVV10": {"on_each_member's_sign": {"agree": 5, "disagree": 0}, "on_each_pair's_order": {"agree": 9, "disagree": 0, "too_close_to_tell": 1}, "mean_difference": -0.234, "mean_absolute_difference_as_percent_of_the_mean_size": 12.0, "mean_absolute_difference_in_changes_between_members_as_percent_of_their_mean_size": 6.5}, "ωB97M-V against r²SCAN+rVV10": {"on_each_member's_sign": {"agree": 5, "disagree": 0}, "on_each_pair's_order": {"agree": 10, "disagree": 0}, "mean_difference": -0.114, "mean_absolute_difference_as_percent_of_the_mean_size": 5.9, "mean_absolute_difference_in_changes_between_members_as_percent_of_their_mean_size": 4.0}}}]}